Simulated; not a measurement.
{"reaction": "SiH2Cl2 + HBr → SiH2BrCl + HCl", "what": "Protolysis in the gas: the Br of HBr takes the place of Cl on Si, and that leaves with its H.", "about": "One reaction of two uncharged molecules in the gas. The first is a precursor for atomic layer or chemical vapour deposition, a fragment of one or the product of its earlier exchanges, and the other a co-reactant, etchant, by-product or radical that it may meet. Such reactions run where doses overlap, and are only analogues of those on a surface. The reaction was listed by rule, so the same pair may react faster in another way, and its molecules may never have been made. Each is taken as a monomer, though some, such as BH3 and many of Al's, dimerise. Formulas show which atoms are joined, and no multiple bonds.", "method": {"program": "PySCF 2.15.1, in Gaussian basis sets with density fitting. Elements beyond Kr have scalar-relativistic core potentials, and lighter ones no relativity.", "search": "The learned potential OrbMol-v2 searched each molecule's shapes, conformers and spins. It sought the path from random guesses with the bonds half made, and by drawing the free molecules together, and followed each saddle down on both sides. Isomers of one complex are taken to interconvert freely.", "structures": "The lowest few forms of each molecule and the lowest path's saddles were relaxed in ωB97X-D3(BJ), in def2-TZVP with def2-SVP on C and H. So were that path's intermediates, and the reactants' complex and the deepest one where the potential binds them by over 34 kJ/mol, in one whole spin. That functional also gave the harmonic vibrations (by finite differences), the dipoles, the Mayer bond orders and the Hirshfeld charges, whose free atoms are spherical, spin-restricted Hartree–Fock ones.", "energies": "Single points on those structures in def2-TZVPD, with no counterpoise correction. ωB97M-V is the main method, and each molecule has the spin that is lowest in it. Open shells are unrestricted, and so is a singlet saddle, pair's complex or molecule with a partly filled d shell, where ωB97X-D3(BJ) finds that lower. Those states were tested for stability only in that functional, from which the others start. The d⁰ molecules of Cr, Ru and Os were tested too, unless a doubt says otherwise, but are taken as open shells only where all four functionals prefer that by 8 kJ/mol or more, since exact exchange favours it. Other singlet molecules are restricted and untested. r²SCAN has no exact exchange, and usually puts barriers too low. Spin–orbit coupling is left out, but for the levels of free O, OH and halogen atoms, which are from separate first-order PBE0 runs in our DFT code.", "CCSD(T)": "On restricted Hartree–Fock orbitals with a frozen core, in def2-TZVPP, plus MP2's change on going to def2-QZVPP. It isn't extrapolated to a complete basis. Transition metals' outer s and p shells, and the d shells of Ga to Br and In to I, are correlated in these valence bases with no counterpoise correction, which overbinds their saddles and complexes (by up to 26 kJ/mol, or 39%, in a few tests in MP2).", "thermal_terms": "Ideal gases at 1 bar, of rigid rotors with unscaled harmonic vibrations, each in one conformer. The entropy of modes under about 100 cm⁻¹ is damped by Grimme's formula. All the methods share these terms.", "rates": "Transition-state theory from the free reactants over each saddle, with Eckart's tunnelling. That is in series with their meeting, as hard spheres 5 Å across, and with the products' parting, by detailed balance with such a meeting (or for a single product, with its falling apart at kT/h). They're forward rates, in the limit of high pressure, with any complex in a steady state. An error of 10 kJ/mol changes one eightfold at 300 °C. The shared entropies' error can be tenfold too, and isn't in the spread."}, "known_errors": ["Against measurements on small molecules, ωB97M-V missed three of our five marks. Its reaction enthalpies are off by 7 kJ/mol on average (8%) in 27 cases with no transition metal, which passed, and by 20 (24%) in 14 with one, which missed. Its 16 rates of abstraction are off threefold on average, which passed. Its 12 other rates are off twentyfold, and their changes between like cases by 106%, which missed. The worst are its only two of transition metals: Ti(NMe2)4 with NH3 is ten million times too slow, for no known reason, and Fe(CO)4 with H2, which changes spin, 20,000 times too fast. Its 20 activation energies are off by 7 kJ/mol (42%), which missed. In that order CCSD(T), which lacks that Ti case, is off by 6%, 16%, elevenfold, eightfold and 21%. Four more cases have no calculated rate. Nearly all the rates are of silanes and germanes, and none is of Mo, W, Ru, Rh or Ir, nor of an exchange between centres, a silylation, an addition to an oxo or a transfer of O.", "In 47 random cases with a rate, most of them small, a separate search from other random starts gave one over ten times higher in 1 (2%), by 300,000 times, and over ten times lower in 2.", "DFT refines only the potential's lowest saddle for a stage, unless that fails. "], "molecules": {"SiH2Cl2": {"spin": "singlet", "reacting_bonds": ["Si–Cl 2.04 Å, order 1.18"], "charges_e": ["Si +0.35"], "dipole_D": 1.23, "symmetry_number": 2}, "HBr": {"spin": "singlet", "reacting_bonds": ["H–Br 1.42 Å, order 0.99"], "dipole_D": 0.95, "symmetry_number": 1}, "SiH2BrCl": {"spin": "singlet", "reacting_bonds": ["Si–Br 2.20 Å, order 1.18"], "charges_e": ["Si +0.33"], "dipole_D": 1.2, "symmetry_number": 1}, "HCl": {"spin": "singlet", "reacting_bonds": ["H–Cl 1.28 Å, order 0.99"], "dipole_D": 1.26, "symmetry_number": 1}}, "reaction_enthalpy_at_298_K_kJ_mol": {"ωB97M-V": 5.8, "PW6B95-D3(BJ)": 4.9, "PBE0-D3(BJ)": 3.6, "r²SCAN-D4": 5.8, "CCSD(T)": 4.5, "range": "2.2 kJ/mol, of values near zero", "signs": "agree"}, "of_which_zero_point_kJ_mol": 0.6, "reaction_entropy_at_298_K_J_mol_K": 5.5, "ωB97M-V_reaction_free_energy_at_1_bar_kJ_mol": {"100 °C": 3.8, "200 °C": 3.2, "300 °C": 2.6, "400 °C": 2.1}, "paths": [{"whole_spin": "singlet", "tries": 192, "path": "The lowest found. A lower one may exist.", "stages": [{"saddle_between": "the reactants' complex and the products' complex, by descents in DFT", "imaginary_mode_cm-1": "271i", "enthalpy_over_the_free_reactants_at_298_K_kJ_mol": {"ωB97M-V": 141.8, "PW6B95-D3(BJ)": 135.5, "PBE0-D3(BJ)": 126.3, "r²SCAN-D4": 128.6, "CCSD(T)": 149.9, "range": "23.6 kJ/mol, 17% of their mean size", "signs": "agree"}, "of_which_zero_point_kJ_mol": 1.8, "entropy_at_298_K_J_mol_K": -135.3, "parting": ["Si–Cl 2.37 Å, order 0.61", "H–Br 2.04 Å, order 0.19"], "forming": ["Si–Br 2.50 Å, order 0.74", "H–Cl 1.35 Å, order 0.78"], "charge_on_the_first_reactants_atoms_e": 0.1, "structure_Å": "Cl 0.00 0.00 0.00; Si -1.06 -1.78 0.39; H 0.08 -2.71 0.42; H -1.84 -1.32 1.54; Cl -2.06 -1.44 -1.73; Br -2.57 -3.76 0.24; H -2.71 -2.59 -1.43"}]}], "rates": {"°C": [100, 200, 300, 400], "log10_rate_constant_cm3_per_molecule_and_s": {"ωB97M-V": [-33.3, -29.0, -26.1, -24.1], "PW6B95-D3(BJ)": [-32.5, -28.3, -25.5, -23.6], "PBE0-D3(BJ)": [-31.2, -27.3, -24.7, -22.9], "r²SCAN-D4": [-31.5, -27.5, -24.9, -23.1], "CCSD(T)": [-34.5, -29.9, -26.9, -24.7], "range": [3.3, 2.6, 2.2, 1.8]}, "ωB97M-V_log10_chance_per_collision": [-23.9, -19.6, -16.7, -14.7], "ωB97M-V_limited_at_300_°C_by": "a saddle", "ωB97M-V_tunnelling_factor_at_the_highest_saddle": [1.0, 1.0, 1.0, 1.0]}, "run_times": ["search over shapes, conformers and spins, with the learned potential OrbMol-v2, 4 runs (2 to 5 atoms): 10 to 20 s each on 4 vCPUs (AMD EPYC, Intel Xeon).", "ωB97X-D3(BJ) relaxations and vibrations, and single points in four functionals, in PySCF, 4 runs (2 to 5 atoms): 8 to 103 s each on 4 vCPUs (AMD EPYC).", "search for a reaction's path, with the learned potential OrbMol-v2, 2 runs (7 atoms): 104 to 236 s each on 16 vCPUs (AMD EPYC).", "ωB97X-D3(BJ) saddle search and vibrations, and single points in four functionals, in PySCF (7 atoms): 715 s on 8 vCPUs (AMD EPYC).", "CCSD(T) in a triple-zeta basis, and MP2 in that and a quadruple-zeta one, in PySCF (7 atoms): 545 s on 8 vCPUs (AMD EPYC).", "CCSD(T) in a triple-zeta basis, and MP2 in that and a quadruple-zeta one, in PySCF, 4 runs (2 to 5 atoms): 4 to 89 s each on 4 vCPUs (AMD EPYC)."]}